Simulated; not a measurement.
{"material": "Pm-3m HfRu(110) on Pmc2₁ AlGaN₂(100) [wurtzite (11-20)]", "family": "metals on semiconductors and insulators", "design": {"substrate": "AlGaN2", "film": "HfRu", "fit": 1}, "method": "One abrupt interface between two stoichiometric slabs in vacuum, at 0 K, with the film strained to the substrate. Indices are on the axes of each space group's standard setting. Each crystal was relaxed beforehand in r²SCAN+rVV10 in VASP. The learned potential PET-MAD ranked its faces and endings, and with D3 chose the arrangement, and but for magnetic metals and some other magnets set the film's thinning and inner displacements and each slab's far face, which DFT holds as they are. r²SCAN+rVV10 in our DFT code (PAW, 480 eV, dipole correction) relaxed up to 6 Å on each side of the interface, and the same atoms of each slab alone, for up to three pairs of endings. The values are those of the pair with the highest work of separation less the cost of its two cuts, which is the potential's less what the bare slabs gain in DFT. Band edges are those of the unstrained bulk crystals in HSE06, plus any spin–orbit shift from r²SCAN in VASP, lined up by the atoms' potentials in each slab's middle, and followed to the interface along any field there.", "check_against_measurements": {"summary": "The barriers were compared with published measurements on 249 pairs, whatever face was measured and with a pair's two barriers related by its measured gap, and were 0.45 eV off for electrons and 0.53 for holes (root mean square), with the largest misses on wide gaps. Their differences between two substrates under one metal beat predicting none, though for electrons only narrowly without the gaps of over 5 eV, but those between two metals on one substrate didn't: they were 0.44 eV off against 0.38, though 70% of those measured at 0.2 eV or more had the right sign. The works were compared with those of 62 pairs, mostly from liquid drops on ceramics or glass and then raised by 28% (the median by which the solid metals' calculated surface energies exceed their liquids' measured surface tensions), and were 0.76 J/m² too high on average, most of all on nitrides, SiC and diamond, and their differences were worse than predicting none (1.04 against 0.54 J/m²). The dipole is unchecked. Where two metals' barriers were calculated to differ by 0.65 eV or more, the measured difference was typically a third of that, so a ranking of metals is the calculation's, and may not hold in real contacts. The 25 electron barriers that were calculated at 0.6 eV or less, with 1.5 eV or more for holes, were 0.5 eV too low on average. About a fifth of the library was added after this comparison: most of its magnets, ordered alloys and semimetals, every crystal of over 24 atoms, and those with Pr, Nd or a noble gas. Eleven electron barriers with those metals, seven of them Cr's, were then 0.77 eV off, or 0.43 without Cr on BN, which was 2.2 eV too low. Three more were stopped unfinished.", "properties": {"electron barrier": {"bar": "missed, with an error in a change of substrate of 0.63 eV, against a bar of 0.40 and 1.31 for predicting no change", "least_change_taken_as_resolved": "0.65 eV"}, "hole barrier": {"bar": "missed, with an error in a change of substrate of 0.80 eV, against a bar of 0.40 and 1.71 for predicting no change", "least_change_taken_as_resolved": "0.8 eV"}}, "failed": {"a barrier's change between two metals on one substrate": "an error of 0.44 eV, against a bar of 0.40 and 0.38 for predicting no change", "work of separation": "an error in a change of 1.04 J/m², against a bar of 0.45 and 0.54 for predicting no change"}}, "known_limit": "Against measurements of liquid metals on crystals with a gap, this method's works of separation did worse than predicting no change. They are those of ideal, clean faces, and can be many times the measured ones, above all on diamond, SiC and nitrides.", "warnings": ["Under this face, AlGaN₂'s ordered cell has planes with unlike shares of Ga and Al, where a random alloy's are alike. So its bare levels and the values belong to this ordering and ending, and needn't be the alloy's.", "AlGaN₂ is a small ordered cell, which stands for a crystal whose mixed atoms are usually disordered. Its gap and band edges may differ from a random one's by a few tenths of an eV.", "Nothing tests how far the two crystals would react in time, or whether this interface could be grown. Other faces, endings or oxygen contents can give very different values."], "substrate": {"formula": "AlGaN2", "space_group": "Pmc2_1", "lattice_lengths_A": [3.141, 5.435, 5.088], "face": "(100)", "cells_in_the_ending": 1, "outer_planes_before_relaxing": "Ga₂N₂, Al₂N₂ at 1.6 Å", "on_the_relaxed_bare_face": "each element's outermost atom lies at a depth of 0.0 Å for N, 0.2 Å for Ga and 1.5 Å for Al", "hse06_gap_eV": 4.39, "r2scan_rvv10_gap_without_spin_orbit_coupling_eV": 3.55, "spin_orbit_coupling_included": true, "bare_ionisation_energy_eV": 6.97, "bare_electron_affinity_eV": 2.58}, "film": {"formula": "HfRu", "space_group": "Pm-3m", "lattice_lengths_A": [3.219, 3.219, 3.219], "face": "(110)", "cells_in_the_ending": 1, "outer_planes_before_relaxing": "HfRu, HfRu at 2.3 Å", "on_the_relaxed_bare_face": "each element's outermost atom lies at a depth of 0.0 Å for Hf and 0.2 Å for Ru", "note": "The lattice lengths are the unstrained crystal's, and the bare levels the strained film's.", "bare_work_function_eV": 4.58}, "fit": "6 cells of HfRu(110) on 3 of AlGaN₂(100), with [1-11] along [010], in 83.0 Å² and 216 atoms; the film is strained by −2.5% and −3.2% in the plane and +2.4% along its normal", "values": {"electron_barrier_eV": 1.87, "hole_barrier_eV": 2.52, "work_of_separation_J_per_m2": 2.94, "shortest_distance_across_A": 2.09, "interface_dipole_eV": 0.13}, "standard_errors": {}, "definitions": {"electron_barrier_eV": "The substrate's conduction edge less the Fermi level.", "hole_barrier_eV": "The Fermi level less the substrate's valence edge.", "work_of_separation_J_per_m2": "The energy to part the interface into two relaxed slabs, with the film still strained.", "shortest_distance_across_A": "The shortest distance between an atom of the substrate and one of the film.", "interface_dipole_eV": "How far joining raises the film's levels against the substrate's, from where a common vacuum level puts them."}, "search": ["the learned potential PET-MAD, with D3's dispersion, relaxed 32 placings of 2 pairs of endings, and has a work of separation of 2.99 J/m² for this one", "AlGaN₂ ends, before relaxing and in one cell of its face, in Ga₂N₂, Al₂N₂ at 1.6 Å", "HfRu ends, before relaxing and in one cell of its face, in HfRu, HfRu at 2.3 Å", "AlGaN₂'s indices are on its ordered cell's axes, and its (100) is the (11-20) face of its parent wurtzite"], "other_endings": ["in the same DFT with AlGaN₂ ending in Al₂N₂, Ga₂N₂ at 1.6 Å, which ranks 0.22 J/m² behind: electron barrier 1.52 eV, hole barrier 2.87 eV, dipole +0.76 eV and work of separation 2.72 J/m², with a bare ionisation energy of 6.69 eV for AlGaN₂ and Hf–N nearest across (its joined cell's furthest atom, of Hf, moved 0.39 Å)"], "bonding": "shortest distance across 2.09 Å (Hf–N, the film's atom first); contacts within 1.17 times their covalent radii and 0.7 Å of both atoms' shortest: Hf–N 7.2 per nm² at 2.09–2.76 Å, Ru–N 3.6 per nm² at 2.32–2.45 Å, Ru–Ga 9.6 per nm² at 2.50–3.13 Å, Hf–Ga 7.2 per nm² at 2.59–3.17 Å", "structure": {"cell_A": [[0.0, 5.435, 0.0], [-15.263, 0.0, 0.0], [0.0, 0.0, 44.8]], "symbols": "Al Al N N Ga Ga N N Al Al N N Ga Ga N N Al Al N N Ga Ga N N Al Al N N Ga Ga N N Al Al N N Ga Ga N N Al Al N N Ga Ga N N Al Al N N Ga Ga N N Al Al N N Ga Ga N N Al Al N N Ga Ga N N Al Al N N Ga Ga N N Al Al N N Ga Ga N N Al Al N N Ga Ga N N Al Al N N Ga Ga N N Al Al N N Ga Ga N N Al Al N N Ga Ga N N Al Al N N Ga Ga N N Al Al N N Ga Ga N N Al Al N N Ga Ga N N Hf Ru Hf Ru Hf Ru Hf Ru Hf Ru Hf Ru Hf Ru Hf Ru Hf Ru Hf Ru Hf Ru Hf Ru Hf Ru Hf Ru Hf Ru Hf Ru Hf Ru Hf Ru Hf Ru Hf Ru Hf Ru Hf Ru Hf Ru Hf Ru Hf Ru Hf Ru Hf Ru Hf Ru Hf Ru Hf Ru Hf Ru Hf Ru Hf Ru Hf Ru Hf Ru Hf Ru", "substrate_atoms": 144, "positions_from_the_learned_potential_A": [[-7.73, 3.44, 7.05], [-5.18, 1.99, 7.05], [-9.49, 3.59, 6.84], [-6.94, 1.84, 6.84], [-5.08, 4.53, 8.36], [-7.62, 0.9, 8.36], [-7.04, 4.5, 8.41], [-9.58, 0.94, 8.41], [-7.63, 3.61, 10.0], [-5.09, 1.82, 10.0], [-9.53, 3.59, 9.97], [-6.98, 1.84, 9.97], [-5.08, 4.52, 11.55], [-7.63, 0.91, 11.55], [-7.04, 4.49, 11.55], [-9.59, 0.94, 11.55], [-7.63, 3.62, 13.12], [-5.09, 1.82, 13.12], [-9.52, 3.58, 13.12], [-6.98, 1.85, 13.12], [-5.09, 4.52, 14.69], [-7.63, 0.92, 14.69], [-7.05, 4.49, 14.69], [-9.6, 0.94, 14.69], [-7.63, 3.62, 16.26], [-5.09, 1.82, 16.26], [-9.52, 3.58, 16.26], [-6.98, 1.85, 16.26], [-5.09, 4.52, 17.83], [-7.63, 0.92, 17.83], [-7.05, 4.49, 17.83], [-9.6, 0.94, 17.83], [-7.66, 3.62, 19.37], [-5.1, 1.84, 19.37], [-9.55, 3.57, 19.41], [-6.99, 1.86, 19.39], [-5.12, 4.58, 20.9], [-7.66, 0.92, 20.93], [-7.07, 4.52, 20.91], [-9.62, 0.92, 20.96], [-7.64, 3.65, 22.48], [-5.11, 1.91, 22.48], [-9.53, 3.52, 22.54], [-6.97, 1.91, 22.46], [-5.01, 4.66, 23.96], [-7.5, 1.03, 24.07], [-6.94, 4.58, 23.91], [-9.49, 0.83, 24.01], [-2.64, 3.44, 7.05], [-0.09, 1.99, 7.05], [-4.4, 3.59, 6.84], [-1.85, 1.84, 6.84], [-15.25, 4.53, 8.36], [-2.53, 0.9, 8.36], [-1.95, 4.5, 8.41], [-4.49, 0.94, 8.41], [-2.54, 3.61, 10.0], [-15.26, 1.82, 10.0], [-4.44, 3.59, 9.97], [-1.89, 1.84, 9.97], [-15.26, 4.52, 11.55], [-2.54, 0.91, 11.55], [-1.96, 4.49, 11.55], [-4.5, 0.94, 11.55], [-2.54, 3.62, 13.12], [-0.0, 1.82, 13.12], [-4.43, 3.58, 13.12], [-1.89, 1.85, 13.12], [-0.0, 4.52, 14.69], [-2.55, 0.92, 14.69], [-1.96, 4.49, 14.69], [-4.51, 0.94, 14.69], [-2.54, 3.62, 16.26], [-0.0, 1.82, 16.26], [-4.43, 3.58, 16.26], [-1.89, 1.85, 16.26], [-0.0, 4.52, 17.83], [-2.55, 0.92, 17.83], [-1.96, 4.49, 17.83], [-4.51, 0.94, 17.83], [-2.54, 3.64, 19.38], [-15.25, 1.8, 19.41], [-4.43, 3.6, 19.39], [-1.87, 1.88, 19.37], [-15.25, 4.49, 20.94], [-2.54, 0.96, 20.9], [-1.94, 4.56, 20.94], [-4.5, 0.98, 20.96], [-2.57, 3.74, 22.49], [-15.25, 1.73, 22.59], [-4.42, 3.65, 22.46], [-1.85, 1.99, 22.41], [-0.25, 4.34, 23.95], [-2.61, 1.22, 23.91], [-2.1, 4.72, 24.06], [-4.51, 1.14, 24.11], [-12.81, 3.44, 7.05], [-10.27, 1.99, 7.05], [-14.57, 3.59, 6.84], [-12.03, 1.84, 6.84], [-10.17, 4.53, 8.36], [-12.71, 0.9, 8.36], [-12.12, 4.5, 8.41], [-14.67, 0.94, 8.41], [-12.72, 3.61, 10.0], [-10.17, 1.82, 10.0], [-14.61, 3.59, 9.97], [-12.07, 1.84, 9.97], [-10.17, 4.52, 11.55], [-12.72, 0.91, 11.55], [-12.13, 4.49, 11.55], [-14.68, 0.94, 11.55], [-12.72, 3.62, 13.12], [-10.18, 1.82, 13.12], [-14.61, 3.58, 13.12], [-12.06, 1.85, 13.12], [-10.18, 4.52, 14.69], [-12.72, 0.92, 14.69], [-12.14, 4.49, 14.69], [-14.68, 0.94, 14.69], [-12.72, 3.62, 16.26], [-10.18, 1.82, 16.26], [-14.61, 3.58, 16.26], [-12.06, 1.85, 16.26], [-10.18, 4.52, 17.83], [-12.72, 0.92, 17.83], [-12.14, 4.49, 17.83], [-14.68, 0.94, 17.83], [-12.71, 3.61, 19.42], [-10.19, 1.8, 19.39], [-14.6, 3.57, 19.4], [-12.08, 1.83, 19.44], [-10.19, 4.49, 20.99], [-12.72, 0.87, 21.0], [-12.15, 4.43, 21.06], [-14.67, 0.9, 21.01], [-12.72, 3.55, 22.66], [-10.17, 1.75, 22.56], [-14.61, 3.49, 22.54], [-12.08, 1.76, 22.66], [-10.02, 4.37, 24.2], [-12.79, 0.78, 24.18], [-12.16, 4.3, 24.34], [-14.77, 0.72, 24.22], [-13.09, 0.76, 37.96], [-0.37, 5.29, 37.7], [-14.36, 4.39, 35.58], [-14.37, 1.67, 35.53], [-13.09, 0.76, 33.21], [-0.38, 5.29, 33.21], [-14.38, 4.38, 30.87], [-14.38, 1.67, 30.87], [-13.08, 0.84, 28.53], [-0.38, 5.27, 28.48], [-14.24, 4.4, 26.27], [-14.28, 1.74, 26.23], [-0.37, 2.58, 37.96], [-2.92, 1.67, 37.7], [-1.64, 0.76, 35.58], [-1.65, 3.48, 35.53], [-0.38, 2.57, 33.21], [-2.92, 1.67, 33.21], [-1.66, 0.75, 30.84], [-1.65, 3.47, 30.85], [-0.39, 2.56, 28.47], [-2.9, 1.61, 28.43], [-1.52, 0.64, 26.18], [-1.69, 3.37, 26.01], [-5.46, 0.76, 37.96], [-8.01, 5.29, 37.7], [-6.73, 4.39, 35.58], [-6.73, 1.67, 35.53], [-5.46, 0.76, 33.21], [-8.01, 5.29, 33.21], [-6.72, 4.39, 30.88], [-6.71, 1.67, 30.91], [-5.47, 0.69, 28.5], [-8.01, 5.3, 28.66], [-6.91, 4.31, 25.98], [-6.82, 1.66, 26.47], [-2.91, 4.39, 37.96], [-5.46, 3.48, 37.7], [-4.19, 2.57, 35.58], [-4.19, 5.29, 35.53], [-2.92, 4.39, 33.21], [-5.46, 3.48, 33.21], [-4.18, 2.57, 30.84], [-4.17, 5.29, 30.86], [-2.94, 4.3, 28.41], [-5.45, 3.43, 28.56], [-4.34, 2.39, 25.95], [-4.28, 5.17, 26.31], [-8.0, 2.58, 37.96], [-10.55, 1.67, 37.7], [-9.28, 0.76, 35.58], [-9.28, 3.48, 35.53], [-8.01, 2.57, 33.21], [-10.55, 1.67, 33.21], [-9.27, 0.77, 30.9], [-9.28, 3.48, 30.93], [-8.0, 2.58, 28.61], [-10.57, 1.72, 28.63], [-9.35, 0.93, 26.09], [-9.37, 3.6, 26.52], [-10.55, 4.39, 37.96], [-13.09, 3.48, 37.7], [-11.82, 2.57, 35.58], [-11.82, 5.29, 35.53], [-10.55, 4.39, 33.21], [-13.09, 3.48, 33.21], [-11.83, 2.58, 30.89], [-11.85, 5.29, 30.91], [-10.55, 4.45, 28.6], [-13.09, 3.52, 28.53], [-11.78, 2.79, 26.0], [-11.8, 0.03, 26.38]], "relaxed_positions_A": [[-7.73, 3.44, 7.05], [-5.18, 1.99, 7.05], [-9.49, 3.59, 6.84], [-6.94, 1.84, 6.84], [-5.08, 4.53, 8.36], [-7.62, 0.9, 8.36], [-7.04, 4.5, 8.41], [-9.58, 0.94, 8.41], [-7.63, 3.61, 10.0], [-5.09, 1.82, 10.0], [-9.53, 3.59, 9.97], [-6.98, 1.84, 9.97], [-5.08, 4.52, 11.55], [-7.63, 0.91, 11.55], [-7.04, 4.49, 11.55], [-9.59, 0.94, 11.55], [-7.63, 3.62, 13.12], [-5.09, 1.82, 13.12], [-9.52, 3.58, 13.12], [-6.98, 1.85, 13.12], [-5.09, 4.52, 14.69], [-7.63, 0.92, 14.69], [-7.05, 4.49, 14.69], [-9.6, 0.94, 14.69], [-7.63, 3.62, 16.26], [-5.09, 1.82, 16.26], [-9.52, 3.58, 16.26], [-6.98, 1.85, 16.26], [-5.09, 4.52, 17.83], [-7.63, 0.92, 17.83], [-7.05, 4.49, 17.83], [-9.6, 0.94, 17.83], [-7.65, 3.62, 19.38], [-5.1, 1.84, 19.38], [-9.55, 3.57, 19.4], [-6.99, 1.86, 19.38], [-5.12, 4.58, 20.92], [-7.66, 0.92, 20.96], [-7.06, 4.52, 20.91], [-9.61, 0.92, 20.96], [-7.62, 3.65, 22.5], [-5.09, 1.91, 22.49], [-9.51, 3.52, 22.53], [-6.95, 1.9, 22.46], [-5.0, 4.65, 24.01], [-7.48, 1.04, 24.09], [-6.92, 4.58, 23.92], [-9.48, 0.81, 24.0], [-2.64, 3.44, 7.05], [-0.09, 1.99, 7.05], [-4.4, 3.59, 6.84], [-1.85, 1.84, 6.84], [-15.25, 4.53, 8.36], [-2.53, 0.9, 8.36], [-1.95, 4.5, 8.41], [-4.49, 0.94, 8.41], [-2.54, 3.61, 10.0], [-15.26, 1.82, 10.0], [-4.44, 3.59, 9.97], [-1.89, 1.84, 9.97], [-15.26, 4.52, 11.55], [-2.54, 0.91, 11.55], [-1.96, 4.49, 11.55], [-4.5, 0.94, 11.55], [-2.54, 3.62, 13.12], [-0.0, 1.82, 13.12], [-4.43, 3.58, 13.12], [-1.89, 1.85, 13.12], [-0.0, 4.52, 14.69], [-2.55, 0.92, 14.69], [-1.96, 4.49, 14.69], [-4.51, 0.94, 14.69], [-2.54, 3.62, 16.26], [-0.0, 1.82, 16.26], [-4.43, 3.58, 16.26], [-1.89, 1.85, 16.26], [-0.0, 4.52, 17.83], [-2.55, 0.92, 17.83], [-1.96, 4.49, 17.83], [-4.51, 0.94, 17.83], [-2.54, 3.64, 19.39], [-15.25, 1.8, 19.42], [-4.43, 3.6, 19.39], [-1.87, 1.88, 19.37], [-15.25, 4.49, 20.96], [-2.54, 0.97, 20.92], [-1.94, 4.56, 20.93], [-4.49, 0.98, 20.95], [-2.56, 3.75, 22.49], [-15.24, 1.73, 22.61], [-4.41, 3.65, 22.47], [-1.84, 2.0, 22.41], [-0.23, 4.34, 23.99], [-2.57, 1.24, 23.95], [-2.08, 4.73, 24.05], [-4.47, 1.15, 24.1], [-12.81, 3.44, 7.05], [-10.27, 1.99, 7.05], [-14.57, 3.59, 6.84], [-12.03, 1.84, 6.84], [-10.17, 4.53, 8.36], [-12.71, 0.9, 8.36], [-12.12, 4.5, 8.41], [-14.67, 0.94, 8.41], [-12.72, 3.61, 10.0], [-10.17, 1.82, 10.0], [-14.61, 3.59, 9.97], [-12.07, 1.84, 9.97], [-10.17, 4.52, 11.55], [-12.72, 0.91, 11.55], [-12.13, 4.49, 11.55], [-14.68, 0.94, 11.55], [-12.72, 3.62, 13.12], [-10.18, 1.82, 13.12], [-14.61, 3.58, 13.12], [-12.06, 1.85, 13.12], [-10.18, 4.52, 14.69], [-12.72, 0.92, 14.69], [-12.14, 4.49, 14.69], [-14.68, 0.94, 14.69], [-12.72, 3.62, 16.26], [-10.18, 1.82, 16.26], [-14.61, 3.58, 16.26], [-12.06, 1.85, 16.26], [-10.18, 4.52, 17.83], [-12.72, 0.92, 17.83], [-12.14, 4.49, 17.83], [-14.68, 0.94, 17.83], [-12.71, 3.61, 19.43], [-10.18, 1.8, 19.4], [-14.6, 3.57, 19.4], [-12.08, 1.82, 19.43], [-10.18, 4.49, 21.0], [-12.71, 0.87, 21.01], [-12.15, 4.44, 21.06], [-14.67, 0.9, 21.0], [-12.71, 3.55, 22.67], [-10.15, 1.75, 22.57], [-14.6, 3.5, 22.54], [-12.07, 1.77, 22.63], [-10.0, 4.35, 24.22], [-12.75, 0.79, 24.18], [-12.14, 4.29, 24.34], [-14.72, 0.72, 24.21], [-13.11, 0.76, 37.98], [-0.4, 5.28, 37.72], [-14.39, 4.38, 35.6], [-14.39, 1.66, 35.55], [-13.12, 0.75, 33.23], [-0.4, 5.28, 33.23], [-14.4, 4.38, 30.89], [-14.41, 1.66, 30.89], [-13.1, 0.84, 28.56], [-0.4, 5.25, 28.54], [-14.24, 4.43, 26.32], [-14.3, 1.79, 26.22], [-0.39, 2.57, 37.98], [-2.94, 1.66, 37.72], [-1.67, 0.75, 35.6], [-1.67, 3.47, 35.55], [-0.4, 2.56, 33.23], [-2.94, 1.66, 33.23], [-1.68, 0.74, 30.87], [-1.67, 3.45, 30.88], [-0.4, 2.55, 28.5], [-2.93, 1.59, 28.49], [-1.57, 0.65, 26.28], [-1.67, 3.38, 26.05], [-5.48, 0.76, 37.98], [-8.03, 5.28, 37.72], [-6.75, 4.38, 35.6], [-6.76, 1.66, 35.55], [-5.49, 0.75, 33.23], [-8.03, 5.28, 33.23], [-6.75, 4.38, 30.9], [-6.74, 1.66, 30.94], [-5.5, 0.68, 28.53], [-8.04, 5.29, 28.69], [-6.94, 4.31, 26.0], [-6.83, 1.67, 26.48], [-2.94, 4.38, 37.98], [-5.48, 3.47, 37.72], [-4.21, 2.56, 35.6], [-4.21, 5.28, 35.55], [-2.94, 4.38, 33.23], [-5.49, 3.47, 33.23], [-4.22, 2.55, 30.87], [-4.2, 5.27, 30.89], [-2.97, 4.27, 28.48], [-5.47, 3.42, 28.6], [-4.38, 2.36, 25.96], [-4.26, 5.12, 26.35], [-8.02, 2.57, 37.98], [-10.57, 1.66, 37.72], [-9.3, 0.75, 35.6], [-9.3, 3.47, 35.55], [-8.03, 2.56, 33.23], [-10.57, 1.66, 33.23], [-9.3, 0.77, 30.92], [-9.3, 3.48, 30.96], [-8.03, 2.57, 28.61], [-10.6, 1.72, 28.65], [-9.36, 0.95, 26.08], [-9.39, 3.6, 26.53], [-10.57, 4.38, 37.98], [-13.12, 3.47, 37.72], [-11.84, 2.56, 35.6], [-11.84, 5.28, 35.55], [-10.57, 4.38, 33.23], [-13.12, 3.47, 33.23], [-11.84, 2.58, 30.91], [-11.86, 5.29, 30.94], [-10.57, 4.44, 28.63], [-13.12, 3.51, 28.58], [-11.8, 2.8, 26.05], [-11.8, 0.05, 26.39]], "largest_force_eV_per_A": 0.059}, "run_times": ["structure search with the learned potential PET-MAD and D3 (216 atoms): 570 s on 16 vCPUs (AMD EPYC).", "r²SCAN+rVV10 potentials and edges of a bulk crystal in our DFT code (8 atoms): 5 s on 16 vCPUs (AMD EPYC).", "HSE06 band edges of a bulk crystal in our DFT code (8 atoms): 7 s on 16 vCPUs (AMD EPYC).", "r²SCAN+rVV10 relaxation of a slab in our DFT code, 5 runs (72 to 216 atoms): 105 to 2,028 s each on 16 vCPUs (AMD EPYC, Intel Xeon).", "r²SCAN+rVV10 single point of a slab in our DFT code, 5 runs (72 to 216 atoms): 99 to 797 s each on 16 vCPUs (AMD EPYC)."]}